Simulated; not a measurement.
{"material": "P-43m Cu₃NbS₄(110) on F-43m GaN(110)", "family": "junctions of semiconductors and insulators", "design": {"substrate": "GaN F-43m", "film": "Cu3NbS4", "fit": 1}, "method": "One abrupt interface between two stoichiometric slabs in vacuum, at 0 K, with the film strained to the substrate. Indices are on the axes of each space group's standard setting. Each crystal was relaxed beforehand in r²SCAN+rVV10 in VASP. The learned potential PET-MAD ranked its faces and endings, and with D3 chose the arrangement, and but for magnetic metals and some other magnets set the film's thinning and inner displacements and each slab's far face, which DFT holds as they are. r²SCAN+rVV10 in our DFT code (PAW, 480 eV, dipole correction) relaxed up to 6 Å on each side of the interface, and the same atoms of each slab alone, for up to three pairs of endings. The values are those of the pair with the highest work of separation less the cost of its two cuts, which is the potential's less what the bare slabs gain in DFT. That pair's bare film is then compared, by its shape, with a table, made once beforehand, of the substrates that this library's calculations relaxed for the same cut of its face. Here the most like of them lies clearly above the lowest in a cell that tiles this one, of those with no more paired anions. So the film is also started from that lowest slab, strained to fit, and relaxed and run in the same way as the search's. It ends 0.20 J/m² lower, so the work of separation, the film's bare levels and the dipole are that film's. The field that carries the film's band edges to the interface in the joined cell is still fitted with the search's own film. Band edges are those of the unstrained bulk crystals in HSE06, plus any spin–orbit shift, lined up by the atoms' potentials in each slab's middle, and followed to the interface along any field there. The spin–orbit shifts of GaN and Cu₃NbS₄ are from r²SCAN in VASP.", "check_against_measurements": {"summary": "The valence offsets were compared with published measurements on 103 pairs, whatever face was measured, and the conduction offsets on 40, many of them derived from measured gaps. They were 0.91 and 0.93 eV off (root mean square). Half of the valence offsets were within 0.38 eV, but 19 missed by over 1 eV, and the worst by 3.9 eV. Sorted afterwards, those with a face that is said to be made neutral by a partly filled plane, or with a warning of a field, did no better than predicting no change, and those with a gap of over 6 eV were about 1.2 eV off. The work and the dipole are unchecked. About a fifth of the library was added after this comparison: most of its magnets, ordered alloys and semimetals, every crystal of over 24 atoms, and those with Pr, Nd or a noble gas.", "properties": {"valence offset": {"bar": "missed, with a mean error in a change of 0.92 eV, against a bar of 0.35 and 1.76 for predicting no change", "least_change_taken_as_resolved": "0.95 eV"}, "conduction offset": {"bar": "missed, with a mean error in a change of 0.70 eV, against a bar of 0.35 and 1.42 for predicting no change", "least_change_taken_as_resolved": "0.95 eV"}}}, "known_limit": "Our DFT code often warns that a k-mesh, which is shifted off Γ, lacks the crystal's symmetry. For 107 bulk crystals with that warning, the HSE06 gaps were within 0.1 eV of VASP's. Its effect on the slabs is untested.", "warnings": ["Nothing tests how far the two crystals would react in time, or whether this interface could be grown. Other faces, endings or oxygen contents can give very different values."], "caution": "Some of these results are doubtful; see the notes after them.", "substrate": {"formula": "GaN", "space_group": "F-43m", "lattice_lengths_A": [4.497, 4.497, 4.497], "face": "(110)", "cells_in_the_ending": 1, "outer_planes_before_relaxing": "GaN, GaN at 1.6 Å", "on_the_relaxed_bare_face": "each element's outermost atom lies at a depth of 0.0 Å for N and 0.2 Å for Ga", "hse06_gap_eV": 3.0, "r2scan_rvv10_gap_without_spin_orbit_coupling_eV": 2.14, "spin_orbit_coupling_included": true, "bare_ionisation_energy_eV": 6.66, "bare_electron_affinity_eV": 3.66}, "film": {"formula": "Cu3NbS4", "space_group": "P-43m", "lattice_lengths_A": [5.448, 5.448, 5.448], "face": "(110)", "cells_in_the_ending": 1, "outer_planes_before_relaxing": "CuS, CuNbS₂ at 1.9 Å (the cut goes through a plane of Cu₂S₂, and leaves it partly filled, with CuS)", "on_the_relaxed_bare_face": "each element's outermost atom lies at a depth of 0.0 Å for S, 1.7 Å for Nb and 1.9 Å for Cu", "note": "The lattice lengths are the unstrained crystal's, and the bare levels the strained film's.", "hse06_gap_eV": 2.58, "r2scan_rvv10_gap_without_spin_orbit_coupling_eV": 1.81, "spin_orbit_coupling_included": true, "bare_ionisation_energy_eV": 7.45, "bare_electron_affinity_eV": 4.87}, "fit": "1 cell of Cu₃NbS₄(110) on 3 of GaN(110), with [001] along [1-1-2], in 42.9 Å² and 112 atoms; the film is strained by +1.1% and +1.1% in the plane and −0.6% along its normal", "values": {"valence_offset_eV": 0.69, "conduction_offset_eV": 0.26, "work_of_separation_J_per_m2": 0.84, "shortest_distance_across_A": 1.88, "interface_dipole_eV": 1.47, "alignment": "staggered (type II), with the lower conduction edge in GaN and the higher valence edge in Cu₃NbS₄"}, "standard_errors": {}, "definitions": {"valence_offset_eV": "The film's valence edge less the substrate's.", "conduction_offset_eV": "The film's conduction edge less the substrate's.", "work_of_separation_J_per_m2": "The energy to part the interface into two relaxed slabs, with the film still strained.", "shortest_distance_across_A": "The shortest distance between an atom of the substrate and one of the film.", "interface_dipole_eV": "How far joining raises the film's levels against the substrate's, from where a common vacuum level puts them."}, "search": ["the learned potential PET-MAD, with D3's dispersion, relaxed 32 placings, and has a work of separation of 1.08 J/m² for this one, against its own bare slabs", "GaN ends, before relaxing and in one cell of its face, in GaN, GaN at 1.6 Å", "Cu₃NbS₄ ends, before relaxing and in one cell of its face, in CuS, CuNbS₂ at 1.9 Å (the cut goes through a plane of Cu₂S₂, and leaves it partly filled, with CuS)"], "other_endings": [], "bonding": "shortest distance across 1.88 Å (Cu–N, the film's atom first); contacts within 1.17 times their covalent radii and 0.7 Å of both atoms' shortest: Cu–N 2.3 per nm² at 1.88 Å, S–Ga 2.3 per nm² at 2.31 Å", "structure": {"cell_A": [[3.18, 4.497, 0.0], [-6.359, 4.497, 0.0], [0.0, 0.0, 51.2]], "symbols": "Ga N Ga N Ga N Ga N Ga N Ga N Ga N Ga N Ga N Ga N Ga N Ga N Ga N Ga N Ga N Ga N Ga N Ga N Ga N Ga N Ga N Ga N Ga N Ga N Ga N Ga N Ga N Ga N Ga N Ga N Ga N Ga N Ga N Ga N Ga N Ga N Cu S Cu Nb S S S Cu Cu S Cu Nb S S S Cu Cu S Cu Nb S S S Cu Cu S Cu Nb S S S Cu Cu S Cu Nb S S S Cu", "substrate_atoms": 72, "positions_from_the_learned_potential_A": [[-1.59, 6.96, 6.77], [-3.18, 3.36, 6.55], [-3.18, 4.51, 8.1], [-1.59, 5.61, 8.14], [-1.59, 6.75, 9.76], [-3.18, 7.88, 9.73], [-3.18, 4.5, 11.32], [-1.59, 5.62, 11.32], [-1.59, 6.74, 12.91], [-3.18, 7.87, 12.91], [-0.0, 4.5, 14.5], [-1.59, 5.62, 14.5], [-1.59, 6.74, 16.09], [-3.18, 3.37, 16.09], [-3.18, 4.5, 17.68], [-1.59, 5.62, 17.68], [-1.59, 6.75, 19.27], [-3.18, 7.86, 19.27], [-3.18, 4.51, 20.83], [-1.59, 5.63, 20.87], [-1.59, 6.78, 22.45], [-3.19, 7.86, 22.46], [-3.2, 4.68, 23.84], [-1.59, 5.62, 24.02], [1.59, 2.47, 6.77], [-3.18, 7.86, 6.55], [0.0, 0.02, 8.1], [-4.77, 5.61, 8.14], [1.59, 2.26, 9.76], [0.0, 3.38, 9.73], [0.0, 0.0, 11.32], [-4.77, 5.62, 11.32], [1.59, 2.25, 12.91], [0.0, 3.37, 12.91], [-3.18, 4.5, 14.5], [-4.77, 5.62, 14.5], [1.59, 2.25, 16.09], [-3.18, 7.87, 16.09], [0.0, 0.0, 17.68], [-4.77, 5.62, 17.68], [1.59, 2.25, 19.27], [-0.0, 3.37, 19.26], [3.17, 4.5, 20.84], [-4.77, 5.62, 20.85], [1.58, 2.25, 22.47], [-0.02, 3.34, 22.41], [-0.03, 0.22, 23.85], [-4.77, 5.58, 24.03], [-1.59, 2.47, 6.77], [0.0, 3.36, 6.55], [0.0, 4.51, 8.1], [1.59, 5.61, 8.14], [-1.59, 2.26, 9.76], [-3.18, 3.38, 9.73], [-0.0, 4.5, 11.32], [-1.59, 1.12, 11.32], [-1.59, 2.25, 12.91], [-3.18, 3.37, 12.91], [3.18, 4.5, 14.5], [1.59, 5.62, 14.5], [-1.59, 2.25, 16.09], [-0.0, 3.37, 16.09], [-0.0, 4.5, 17.68], [-1.59, 1.12, 17.68], [-1.59, 2.25, 19.26], [-3.18, 3.37, 19.27], [-0.0, 4.49, 20.84], [1.58, 5.62, 20.84], [-1.6, 2.23, 22.46], [-3.17, 3.37, 22.45], [0.01, 4.54, 23.92], [1.55, 5.59, 23.99], [-1.4, 5.89, 44.22], [-0.63, 3.86, 44.65], [-1.18, 2.65, 42.74], [0.48, 4.85, 42.84], [-3.52, 2.57, 42.67], [-0.42, 0.44, 42.78], [-0.24, 3.76, 40.93], [2.1, 3.77, 40.89], [-1.1, 5.91, 40.83], [-3.47, 6.01, 40.83], [-4.29, 4.86, 38.96], [-2.7, 7.11, 38.95], [-0.28, 0.29, 38.95], [-3.57, 2.62, 38.95], [-3.47, 6.02, 37.07], [-1.12, 5.98, 37.04], [2.06, 3.72, 37.04], [-0.29, 3.77, 37.01], [-1.11, 2.61, 35.13], [0.48, 4.86, 35.12], [-3.46, 2.54, 35.12], [-0.39, 0.38, 35.13], [-0.29, 3.77, 33.24], [2.06, 3.73, 33.21], [-1.12, 5.97, 33.21], [-3.47, 6.02, 33.18], [-4.29, 4.86, 31.3], [-2.7, 7.11, 31.3], [-0.28, 0.29, 31.29], [-3.57, 2.62, 31.3], [-3.49, 6.02, 29.42], [-1.13, 5.99, 29.34], [2.02, 3.74, 29.43], [-0.29, 3.84, 29.35], [-1.1, 2.52, 27.66], [0.52, 4.8, 27.39], [-3.44, 2.58, 27.48], [-0.39, 0.35, 27.59], [0.0, 3.22, 25.8], [-1.15, 6.42, 25.65]], "relaxed_positions_A": [[-1.59, 6.96, 6.77], [-3.18, 3.36, 6.55], [-3.18, 4.51, 8.1], [-1.59, 5.61, 8.14], [-1.59, 6.75, 9.76], [-3.18, 7.88, 9.73], [-3.18, 4.5, 11.32], [-1.59, 5.62, 11.32], [-1.59, 6.74, 12.91], [-3.18, 7.87, 12.91], [0.0, 4.5, 14.5], [-1.59, 5.62, 14.5], [-1.59, 6.74, 16.09], [-3.18, 3.37, 16.09], [-3.18, 4.5, 17.68], [-1.59, 5.62, 17.68], [-1.59, 6.74, 19.27], [-3.18, 7.86, 19.27], [-3.18, 4.51, 20.83], [-1.59, 5.63, 20.86], [-1.59, 6.78, 22.45], [-3.19, 7.86, 22.46], [-3.21, 4.68, 23.84], [-1.59, 5.62, 24.02], [1.59, 2.47, 6.77], [-3.18, 7.86, 6.55], [0.0, 0.02, 8.1], [-4.77, 5.61, 8.14], [1.59, 2.26, 9.76], [0.0, 3.38, 9.73], [0.0, 0.0, 11.32], [-4.77, 5.62, 11.32], [1.59, 2.25, 12.91], [0.0, 3.37, 12.91], [-3.18, 4.5, 14.5], [-4.77, 5.62, 14.5], [1.59, 2.25, 16.09], [-3.18, 7.87, 16.09], [0.0, 0.0, 17.68], [-4.77, 5.62, 17.68], [1.58, 2.25, 19.27], [-0.01, 3.37, 19.26], [3.17, 4.5, 20.84], [-4.78, 5.62, 20.85], [1.58, 2.26, 22.48], [-0.02, 3.35, 22.41], [-0.03, 0.22, 23.86], [-4.78, 5.6, 24.04], [-1.59, 2.47, 6.77], [0.0, 3.36, 6.55], [0.0, 4.51, 8.1], [1.59, 5.61, 8.14], [-1.59, 2.26, 9.76], [-3.18, 3.38, 9.73], [0.0, 4.5, 11.32], [-1.59, 1.12, 11.32], [-1.59, 2.25, 12.91], [-3.18, 3.37, 12.91], [3.18, 4.5, 14.5], [1.59, 5.62, 14.5], [-1.59, 2.25, 16.09], [0.0, 3.37, 16.09], [0.0, 4.5, 17.68], [-1.59, 1.12, 17.68], [-1.59, 2.25, 19.27], [-3.18, 3.37, 19.27], [-0.0, 4.49, 20.84], [1.58, 5.62, 20.84], [-1.6, 2.23, 22.47], [-3.17, 3.37, 22.44], [0.01, 4.54, 23.93], [1.55, 5.6, 24.0], [-1.39, 5.87, 44.24], [-0.62, 3.85, 44.68], [-1.16, 2.63, 42.76], [0.49, 4.83, 42.87], [-3.5, 2.56, 42.7], [-0.41, 0.42, 42.81], [-0.23, 3.74, 40.95], [2.11, 3.76, 40.92], [-1.09, 5.89, 40.85], [-3.45, 6.0, 40.86], [-4.27, 4.85, 38.98], [-2.69, 7.09, 38.98], [-0.27, 0.28, 38.97], [-3.55, 2.61, 38.98], [-3.46, 6.0, 37.1], [-1.1, 5.96, 37.06], [2.08, 3.71, 37.06], [-0.28, 3.75, 37.03], [-1.09, 2.6, 35.15], [0.49, 4.84, 35.15], [-3.45, 2.52, 35.15], [-0.37, 0.36, 35.15], [-0.28, 3.75, 33.27], [2.08, 3.72, 33.24], [-1.1, 5.96, 33.23], [-3.46, 6.0, 33.21], [-4.27, 4.85, 31.33], [-2.69, 7.09, 31.32], [-0.27, 0.28, 31.32], [-3.55, 2.61, 31.32], [-3.48, 6.0, 29.44], [-1.12, 5.98, 29.36], [2.04, 3.73, 29.45], [-0.28, 3.82, 29.39], [-1.09, 2.53, 27.68], [0.55, 4.79, 27.43], [-3.43, 2.56, 27.5], [-0.36, 0.35, 27.64], [0.03, 3.22, 25.83], [-1.12, 6.42, 25.65]], "largest_force_eV_per_A": 0.024}, "notes_on_the_results": {"warnings": ["Cu₃NbS₄'s bare levels, and so the dipole, are those of its partly filled plane, and may be far from a real surface's. So may the line-up, where the crystals hardly bond.", "The crystals have begun to react or mix, and the values include that. These atoms have lost at least half of their shortest bonds to their own crystal, and are bonded to the other: 1 Cu of Cu₃NbS₄ (from S to N).", "Alone, the slab of Cu₃NbS₄ has rearranged, moving an atom of Cu by 4.0 Å. Its bare levels are that slab's, and the work is measured against it.", "The joined cell is the search's own, and wasn't started again from the lower bare film, so it may not be the lowest. A lower one would have a higher work, and could have another line-up and dipole.", "The comparison with measurements had each search's own bare slabs and joined cell, so it doesn't test a work that is found this way."]}, "run_times": ["structure search with the learned potential PET-MAD and D3 (112 atoms): 205 s on 16 vCPUs (AMD EPYC).", "r²SCAN+rVV10 potentials and edges of a bulk crystal in our DFT code, 2 runs (2 to 8 atoms): 6 to 8 s each on 16 vCPUs (AMD EPYC, Intel Xeon).", "HSE06 band edges of a bulk crystal in our DFT code, 2 runs (2 to 8 atoms): 4 to 28 s each on 16 vCPUs (AMD EPYC).", "r²SCAN+rVV10 relaxation of a slab in our DFT code, 3 runs (40 to 112 atoms): 71 to 402 s each on 16 vCPUs (Intel Xeon).", "r²SCAN+rVV10 single point of a slab in our DFT code, 3 runs (40 to 112 atoms): 28 to 307 s each on 16 vCPUs (Intel Xeon).", "r²SCAN+rVV10 relaxation of the film that starts from the table's slab in our DFT code (40 atoms): 76 s on 16 vCPUs (Intel Xeon).", "r²SCAN+rVV10 single point of the film that starts from the table's slab in our DFT code (40 atoms): 33 s on 16 vCPUs (Intel Xeon).", "HSE06 band edges of GaN, at listed points and over the zone, in our DFT code (2 atoms): 10 s on 16 vCPUs (Intel Xeon).", "HSE06 band edges of Cu₃NbS₄, at listed points and over the zone, in our DFT code (8 atoms): 17 s on 16 vCPUs (AMD EPYC)."]}